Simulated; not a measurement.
{"material": "P4₂/mnm CrO₂(110) on I-42d CuGaSe₂(101)", "family": "metals on semiconductors and insulators", "design": {"substrate": "CuGaSe2", "film": "CrO2", "fit": 1}, "method": "One abrupt interface between two stoichiometric slabs in vacuum, at 0 K, with the film strained to the substrate. Indices are on the axes of each space group's standard setting. Each crystal was relaxed beforehand in r²SCAN+rVV10 in VASP. The learned potential PET-MAD ranked its faces and endings, and with D3 chose the arrangement, and but for magnetic metals and some other magnets set the film's thinning and inner displacements and each slab's far face, which DFT holds as they are. r²SCAN+rVV10 in our DFT code (PAW, 480 eV, dipole correction) relaxed up to 6 Å on each side of the interface, and the same atoms of each slab alone, for up to three pairs of endings. The values are those of the pair with the highest work of separation less the cost of its two cuts, which is the potential's less what the bare slabs gain in DFT. Band edges are those of the unstrained bulk crystals in HSE06, plus any spin–orbit shift from r²SCAN in VASP, lined up by the atoms' potentials in each slab's middle, and followed to the interface along any field there.", "check_against_measurements": {"summary": "The barriers were compared with published measurements on 249 pairs, whatever face was measured and with a pair's two barriers related by its measured gap, and were 0.45 eV off for electrons and 0.53 for holes (root mean square), with the largest misses on wide gaps. Their differences between two substrates under one metal beat predicting none, though for electrons only narrowly without the gaps of over 5 eV, but those between two metals on one substrate didn't: they were 0.44 eV off against 0.38, though 70% of those measured at 0.2 eV or more had the right sign. The works were compared with those of 62 pairs, mostly from liquid drops on ceramics or glass and then raised by 28% (the median by which the solid metals' calculated surface energies exceed their liquids' measured surface tensions), and were 0.76 J/m² too high on average, most of all on nitrides, SiC and diamond, and their differences were worse than predicting none (1.04 against 0.54 J/m²). The dipole is unchecked. Where two metals' barriers were calculated to differ by 0.65 eV or more, the measured difference was typically a third of that, so a ranking of metals is the calculation's, and may not hold in real contacts. The 25 electron barriers that were calculated at 0.6 eV or less, with 1.5 eV or more for holes, were 0.5 eV too low on average. About a fifth of the library was added after this comparison: most of its magnets, ordered alloys and semimetals, every crystal of over 24 atoms, and those with Pr, Nd or a noble gas. Eleven electron barriers with those metals, seven of them Cr's, were then 0.77 eV off, or 0.43 without Cr on BN, which was 2.2 eV too low. Three more were stopped unfinished.", "properties": {"electron barrier": {"bar": "missed, with an error in a change of substrate of 0.63 eV, against a bar of 0.40 and 1.31 for predicting no change", "least_change_taken_as_resolved": "0.65 eV"}, "hole barrier": {"bar": "missed, with an error in a change of substrate of 0.80 eV, against a bar of 0.40 and 1.71 for predicting no change", "least_change_taken_as_resolved": "0.8 eV"}}, "failed": {"a barrier's change between two metals on one substrate": "an error of 0.44 eV, against a bar of 0.40 and 0.38 for predicting no change", "work of separation": "an error in a change of 1.04 J/m², against a bar of 0.45 and 0.54 for predicting no change"}}, "known_limit": "Against measurements of liquid metals on crystals with a gap, this method's works of separation did worse than predicting no change. They are those of ideal, clean faces, and can be many times the measured ones, above all on diamond, SiC and nitrides. Our DFT code often warns that a k-mesh, which is shifted off Γ, lacks the crystal's symmetry. For 107 bulk crystals with that warning, the HSE06 gaps were within 0.1 eV of VASP's. Its effect on the slabs is untested.", "warnings": ["r²SCAN often makes a magnetic metal's moments too large, as it may CrO₂'s.", "Nothing tests how far the two crystals would react in time, or whether this interface could be grown. Other faces, endings or oxygen contents can give very different values."], "caution": "Some of these results are doubtful; see the notes after them.", "substrate": {"formula": "CuGaSe2", "space_group": "I-42d", "lattice_lengths_A": [5.594, 5.594, 11.04], "face": "(101)", "cells_in_the_ending": 1, "outer_planes_before_relaxing": "Cu, Se at 0.6 Å, Cu at 1.2 Å, Se at 1.9 Å", "on_the_relaxed_bare_face": "each element's outermost atom lies at a depth of 0.0 Å for Se, 0.6 Å for Cu and 2.1 Å for Ga", "hse06_gap_eV": 1.36, "r2scan_rvv10_gap_without_spin_orbit_coupling_eV": 0.59, "spin_orbit_coupling_included": true, "bare_ionisation_energy_eV": 5.54, "bare_electron_affinity_eV": 4.18}, "film": {"formula": "CrO2", "space_group": "P4_2/mnm", "lattice_lengths_A": [4.406, 4.406, 2.914], "face": "(110)", "cells_in_the_ending": 1, "outer_planes_before_relaxing": "O, Cr₂O₂ at 1.2 Å, O at 2.5 Å", "on_the_relaxed_bare_face": "each element's outermost atom lies at a depth of 0.0 Å for O and 1.1 Å for Cr", "note": "The lattice lengths are the unstrained crystal's, and the bare levels the strained film's.", "bare_work_function_eV": 6.24}, "fit": "2 cells of CrO₂(110) on 1 of CuGaSe₂(101), with [001] along [010], in 34.6 Å² and 88 atoms; the film is strained by −0.7% and −4.0% in the plane and +2.6% along its normal", "values": {"electron_barrier_eV": 0.94, "hole_barrier_eV": 0.43, "work_of_separation_J_per_m2": 1.16, "shortest_distance_across_A": 1.91, "interface_dipole_eV": 1.13}, "standard_errors": {"electron_barrier_eV": 0.2, "hole_barrier_eV": 0.2, "interface_dipole_eV": 0.2}, "definitions": {"electron_barrier_eV": "The substrate's conduction edge less the Fermi level.", "hole_barrier_eV": "The Fermi level less the substrate's valence edge.", "work_of_separation_J_per_m2": "The energy to part the interface into two relaxed slabs, with the film still strained.", "shortest_distance_across_A": "The shortest distance between an atom of the substrate and one of the film.", "interface_dipole_eV": "How far joining raises the film's levels against the substrate's, from where a common vacuum level puts them.", "standard_errors": "Rough allowances for tied endings, a field in a slab, charge in r²SCAN's bands or a semimetal's gap on the k-mesh. They aren't statistical, and leave out the method's own error."}, "search": ["the learned potential PET-MAD, with D3's dispersion, relaxed 32 placings of 2 pairs of endings, and has a work of separation of 1.25 J/m² for this one", "CuGaSe₂ ends, before relaxing and in one cell of its face, in Cu, Se at 0.6 Å, Cu at 1.2 Å, Se at 1.9 Å", "CrO₂ ends, before relaxing and in one cell of its face, in O, Cr₂O₂ at 1.2 Å, O at 2.5 Å", "the potential has no spin, and was given V in place of Cr", "in the search, magnetic CrO₂ kept its bulk's structure throughout"], "other_endings": ["in the same DFT with CuGaSe₂ ending in Se, Ga at 0.6 Å, Se at 1.3 Å, Ga at 1.9 Å, which ranks 0.08 J/m² behind: electron barrier 0.99 eV, hole barrier 0.38 eV, dipole +0.96 eV and work of separation 1.08 J/m², with a bare ionisation energy of 5.65 eV for CuGaSe₂ and O–Ga nearest across (its joined cell's furthest atom, of Se, moved 0.39 Å; less sure, for charge in r²SCAN's own bands)"], "bonding": "shortest distance across 1.91 Å (O–Cu, the film's atom first); contacts within 1.17 times their covalent radii and 0.7 Å of both atoms' shortest: O–Cu 8.7 per nm² at 1.91–2.06 Å, Cr–Se 2.9 per nm² at 2.80 Å", "magnetism": ["bulk CrO₂ is ferromagnetic, with 2.3 µB on Cr and 2.0 µB for each formula unit, which came lowest from 7 collinear starts in VASP's r²SCAN before it was relaxed, by 91 meV for each magnetic atom; longer and non-collinear orders weren't tried, and the real crystal's may differ", "in our DFT code's spheres, which differ from VASP's, its magnetic atoms nearest the interface have 1.6 to 2.1 µB on Cr, against 1.5 to 1.7 µB on Cr at the bare face; inside the slab they have 1.8 µB on Cr", "with spins started as in the bulk, the joined cell has 32.1 µB, and its parts 32.0"], "moments_of_the_structures_atoms_bohr_magnetons": [-0.0, -0.0, -0.0, -0.0, -0.0, -0.0, -0.0, -0.0, -0.0, -0.0, -0.0, -0.0, -0.0, -0.0, -0.0, -0.0, -0.0, -0.0, -0.0, -0.0, -0.0, -0.0, -0.0, -0.0, -0.0, 0.0, -0.0, -0.0, -0.0, -0.01, -0.0, -0.01, -0.01, 0.0, -0.01, -0.0, -0.07, -0.16, -0.1, -0.43, -0.29, 2.04, 1.66, -0.07, -0.07, -0.09, -0.09, 1.82, 1.79, -0.08, -0.08, -0.11, -0.09, 1.84, 1.8, -0.08, -0.08, -0.08, -0.11, 1.59, 1.88, -0.03, -0.08, -0.1, -0.29, 2.04, 1.66, -0.07, -0.07, -0.09, -0.09, 1.82, 1.79, -0.08, -0.08, -0.11, -0.07, 1.85, 1.8, -0.08, -0.07, -0.07, -0.1, 2.1, 1.78, -0.06, -0.07, -0.11], "structure": {"cell_A": [[5.594, 0.0, 0.0], [2.797, 6.188, 0.0], [0.0, 0.0, 50.4]], "symbols": "Se Ga Se Ga Se Cu Se Cu Se Ga Se Ga Se Cu Se Cu Se Ga Se Ga Se Cu Se Cu Se Ga Se Ga Se Cu Se Cu Se Ga Se Ga Se Cu Se Cu O Cr Cr O O O O Cr Cr O O O O Cr Cr O O O O Cr Cr O O O O Cr Cr O O O O Cr Cr O O O O Cr Cr O O O O Cr Cr O O O", "substrate_atoms": 40, "positions_from_the_learned_potential_A": [[4.21, 5.31, 6.64], [2.4, 0.84, 7.83], [6.91, 2.91, 7.65], [2.79, 4.66, 8.43], [4.28, 0.42, 9.2], [5.71, 2.34, 9.65], [4.2, 4.11, 10.34], [5.56, 5.98, 10.96], [1.39, 1.67, 11.58], [2.8, 3.53, 12.22], [6.97, 5.39, 12.84], [5.59, 1.06, 13.47], [4.2, 2.94, 14.11], [5.59, 4.79, 14.71], [1.42, 0.47, 15.34], [2.8, 2.33, 15.96], [6.99, 4.18, 16.56], [2.8, 6.06, 17.21], [4.17, 1.73, 17.83], [5.59, 3.59, 18.46], [4.2, 5.47, 19.1], [2.8, 1.13, 19.7], [1.42, 2.99, 20.33], [2.8, 4.86, 20.95], [4.2, 0.52, 21.56], [5.59, 2.4, 22.2], [4.17, 4.26, 22.82], [5.59, 6.12, 23.45], [1.4, 1.81, 24.09], [2.8, 3.66, 24.69], [7.01, 5.52, 25.32], [5.7, 1.11, 26.01], [4.26, 3.0, 26.47], [5.58, 4.9, 27.17], [1.37, 0.53, 27.96], [2.85, 2.42, 28.34], [7.16, 4.37, 28.9], [0.06, 0.03, 30.0], [4.09, 1.88, 30.3], [5.55, 3.67, 30.48], [5.98, 2.1, 43.76], [3.18, 5.19, 42.5], [4.58, 2.1, 42.5], [4.58, 0.22, 42.5], [7.38, 3.97, 42.5], [5.98, 2.1, 41.24], [3.18, 5.19, 40.56], [5.98, 2.1, 39.3], [7.38, 5.19, 39.3], [1.79, 3.32, 39.3], [4.58, 0.87, 39.3], [3.18, 5.19, 38.04], [5.98, 2.1, 37.37], [3.18, 5.19, 36.1], [4.58, 2.1, 36.1], [4.58, 0.22, 36.1], [7.38, 3.97, 36.1], [5.98, 2.1, 34.84], [3.18, 5.19, 34.17], [5.98, 2.1, 32.91], [7.38, 5.19, 32.91], [1.79, 3.32, 32.91], [4.58, 0.87, 32.91], [3.18, 5.19, 31.65], [3.18, 2.1, 43.76], [5.98, 5.19, 42.5], [1.79, 2.1, 42.5], [1.79, 0.22, 42.5], [4.58, 3.97, 42.5], [3.18, 2.1, 41.24], [5.98, 5.19, 40.56], [3.18, 2.1, 39.3], [4.58, 5.19, 39.3], [4.58, 3.32, 39.3], [1.79, 0.87, 39.3], [5.98, 5.19, 38.04], [3.18, 2.1, 37.37], [5.98, 5.19, 36.1], [1.79, 2.1, 36.1], [1.79, 0.22, 36.1], [4.58, 3.97, 36.1], [3.18, 2.1, 34.84], [5.98, 5.19, 34.17], [3.18, 2.1, 32.91], [4.58, 5.19, 32.91], [4.58, 3.32, 32.91], [1.79, 0.87, 32.91], [5.98, 5.19, 31.65]], "relaxed_positions_A": [[4.21, 5.31, 6.64], [2.4, 0.84, 7.83], [6.91, 2.91, 7.65], [2.79, 4.66, 8.43], [4.28, 0.42, 9.2], [5.71, 2.34, 9.65], [4.2, 4.11, 10.34], [5.56, 5.98, 10.96], [1.39, 1.67, 11.58], [2.8, 3.53, 12.22], [6.97, 5.39, 12.84], [5.59, 1.06, 13.47], [4.2, 2.94, 14.11], [5.59, 4.79, 14.71], [1.42, 0.47, 15.34], [2.8, 2.33, 15.96], [6.99, 4.18, 16.56], [2.8, 6.06, 17.21], [4.17, 1.73, 17.83], [5.59, 3.59, 18.46], [4.2, 5.47, 19.1], [2.8, 1.13, 19.7], [1.42, 2.99, 20.33], [2.8, 4.86, 20.95], [4.2, 0.52, 21.56], [5.59, 2.4, 22.2], [4.17, 4.26, 22.82], [5.59, 6.12, 23.45], [1.4, 1.81, 24.09], [2.8, 3.66, 24.69], [7.01, 5.52, 25.32], [5.65, 1.16, 25.99], [4.21, 3.01, 26.48], [5.58, 4.89, 27.17], [1.37, 0.54, 27.91], [2.85, 2.41, 28.4], [7.07, 4.33, 28.98], [0.13, -0.01, 29.94], [4.23, 1.91, 30.25], [5.52, 3.85, 30.75], [6.28, 2.32, 43.74], [3.49, 5.41, 42.47], [4.89, 2.32, 42.47], [4.89, 0.44, 42.47], [7.68, 4.19, 42.47], [6.28, 2.32, 41.21], [3.49, 5.41, 40.54], [6.28, 2.32, 39.28], [7.68, 5.41, 39.28], [2.09, 3.54, 39.28], [4.89, 1.1, 39.28], [3.49, 5.41, 38.02], [6.28, 2.32, 37.34], [3.48, 5.4, 36.09], [4.87, 2.33, 36.13], [4.88, 0.46, 36.06], [7.68, 4.18, 36.13], [6.29, 2.38, 34.87], [3.48, 5.27, 34.17], [6.29, 2.24, 33.16], [7.67, 5.3, 32.87], [2.04, 3.42, 32.69], [4.95, 1.03, 32.96], [3.46, 5.4, 31.61], [3.49, 2.32, 43.74], [6.28, 5.41, 42.47], [2.09, 2.32, 42.47], [2.09, 0.44, 42.47], [4.89, 4.19, 42.47], [3.49, 2.32, 41.21], [6.28, 5.41, 40.54], [3.49, 2.32, 39.28], [4.89, 5.41, 39.28], [4.89, 3.54, 39.28], [2.09, 1.1, 39.28], [6.28, 5.41, 38.02], [3.49, 2.32, 37.34], [6.28, 5.41, 36.08], [2.11, 2.33, 36.13], [2.08, 0.46, 36.05], [4.88, 4.18, 36.13], [3.49, 2.37, 34.82], [6.28, 5.32, 34.16], [3.5, 2.23, 32.94], [4.85, 5.41, 32.92], [4.94, 3.47, 32.7], [2.06, 1.05, 32.95], [6.23, 5.4, 31.65]], "largest_force_eV_per_A": 0.056}, "notes_on_the_results": {"warnings": ["The Fermi level has reached r²SCAN's own valence band, whose carriers hold it back, so the barriers are less sure. The edges are read just behind the relaxed atoms."]}, "run_times": ["structure search with the learned potential PET-MAD and D3 (88 atoms): 153 s on 16 vCPUs (AMD EPYC).", "r²SCAN+rVV10 potentials and edges of a bulk crystal in our DFT code (8 atoms): 7 s on 16 vCPUs (AMD EPYC).", "HSE06 band edges of a bulk crystal in our DFT code (8 atoms): 14 s on 16 vCPUs (AMD EPYC).", "r²SCAN+rVV10 relaxation of a slab in our DFT code, 5 runs (40 to 88 atoms): 65 to 3,669 s each on 16 vCPUs (AMD EPYC, Intel Xeon).", "r²SCAN+rVV10 single point of a slab in our DFT code, 2 runs (88 atoms): 382 to 398 s each on 60 vCPUs (AMD EPYC, Intel Xeon).", "r²SCAN+rVV10 single point of a slab in our DFT code, 3 runs (40 to 48 atoms): 99 to 190 s each on 16 vCPUs (Intel Xeon)."]}